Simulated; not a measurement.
{"series": "On fluorides and fluorinated surfaces, a metal atom takes 2 THF", "what_changes": "the surface", "about": "These values are gathered from the members' own records, and the series may have further members that aren't given here. A pair of members is compared in the methods that have both. The methods disagree on it if two put it in opposite orders, each by more than any stated margin, and it's otherwise too close to tell if one is within that margin. Signs are counted likewise. A percentage is null where the mean size is within the margin. Agreement between methods doesn't show that they're right.", "quantities": [{"quantity": "the energy to take up the last ligand, in eV", "methods_and_checks": ["A model of a step in thermal atomic layer etching. Materials and reagents are varied systematically, so this pair needn't be a known or workable etch. Each value is the energy of its equation's right side less the left, so a large positive one is a very unfavourable step. What isn't in square brackets is a gas. Each gas is the one written molecule, though some would condense or form dimers, as those of Al and Ga do strongly. Plane-wave PAW DFT, with no zero-point terms. Learned potentials proposed the structures, r²SCAN+rVV10 converged them, and any other method is a single point on those. RPBE has no dispersion term, so can put a state that dispersion binds, as it does a large adsorbed molecule, far too high. This sort of step hasn't been checked against measurements on surfaces. With two or more ligands on the atom, one search alone can miss a far lower form. "], "members": [{"member": "GaF₃(01-12) at its fivefold site", "note": "One of its states wasn't found as a sound minimum, though it may have one."}, {"member": "HfF₄(100)", "note": "[Hf with 1 THF] + THF → [Hf with 2 THF]. THF is tetrahydrofuran.", "r²SCAN+rVV10": -1.07, "HSE06-D3(BJ)": -0.84, "rev-vdW-DF2": -0.81, "RPBE": 0.39, "ωB97M-V": -1.12}, {"member": "InF₃(01-12)", "note": "One of its states wasn't found as a sound minimum, though it may have one."}, {"member": "LaF₃(0001)", "note": "One of its states wasn't found as a sound minimum, though it may have one."}, {"member": "LiF(100)", "note": "One of its states wasn't found as a sound minimum, though it may have one."}, {"member": "MgF₂(110)", "note": "[Mg with 1 THF] + THF → [Mg with 2 THF]. In r²SCAN+rVV10 the last THF's uptake costs energy. Only forms that hold it on this Mg atom were counted, so that state may be a forced one, whose energy includes the cost of opening the site, or a lower form was missed. The bonds that tie the atom to the surface fall from 5 to 4. THF is tetrahydrofuran. By DFT, the surface with 2 THF on its Mg atom is metastable by about 1.5 eV.", "r²SCAN+rVV10": 0.22, "HSE06-D3(BJ)": 0.3, "rev-vdW-DF2": 0.23, "RPBE": 0.91, "ωB97M-V": 0.17}, {"member": "ScF₃(100) at its fivefold site", "note": "[Sc with 1 THF] + THF → [Sc with 2 THF]. With 2 THF, 1 of the surface's own F has gone to a new site, and that state's energy includes this, on which the methods can differ much. THF is tetrahydrofuran. By a learned potential, the surface with 2 THF on its Sc atom is metastable by about 1.8 eV. Its own record lists a doubt.", "r²SCAN+rVV10": -0.13, "HSE06-D3(BJ)": 0.23, "rev-vdW-DF2": 0.17, "RPBE": 1.68, "ωB97M-V": -0.09}, {"member": "SnF₄(001)", "note": "[Sn with 1 THF] + THF → [Sn with 2 THF]. THF is tetrahydrofuran. By a learned potential, the surface with 2 THF on its Sn atom is metastable by about 0.6 eV.", "r²SCAN+rVV10": -0.45, "HSE06-D3(BJ)": -0.17, "rev-vdW-DF2": -0.22, "RPBE": 1.1, "ωB97M-V": -0.48}, {"member": "ZnF₂(110)", "note": "One of its states wasn't found as a sound minimum, though it may have one."}, {"member": "fluorinated bixbyite In₂O₃(111), with 3.4 F per nm²", "note": "One of its states wasn't found as a sound minimum, though it may have one."}, {"member": "fluorinated monoclinic HfO₂(-111), with 18.3 F per nm²", "note": "[Hf with 1 THF] + THF → [Hf with 2 THF]. It starts from a rebuilt surface, 1.19 eV below the prepared one in r²SCAN+rVV10, in which the Hf atom has already come out onto the surface, 6.3 Å from its site, and has 6 F as neighbours. An O and an F have also traded sites 8 Å from that atom, which gives 0.2 eV of that gain. With 1 THF, 1 of the surface's own O has changed site. That state's energy includes this, on which the methods can differ much. With 2 THF, 1 of the surface's own O has changed site. That state's energy includes this, on which the methods can differ much. THF is tetrahydrofuran. The whole face can rebuild to a lower form. Its own record lists a doubt.", "r²SCAN+rVV10": -1.29, "HSE06-D3(BJ)": -1.19, "rev-vdW-DF2": -1.05, "RPBE": -0.03, "ωB97M-V": -1.33}, {"member": "fluorinated monoclinic ZrO₂(-111), with 18.0 F per nm²", "note": "[Zr with 1 THF] + THF → [Zr with 2 THF]. It starts from a rebuilt surface, 0.85 eV below the prepared one in r²SCAN+rVV10, in which the Zr atom has already come out onto the surface, 6.4 Å from its site, and has 6 F as neighbours. An O and an F have also traded sites 8 Å from that atom, which gives 0.2 eV of that gain. With 1 THF, 1 of the surface's own O has changed site. That state's energy includes this, on which the methods can differ much. With 2 THF, 1 of the surface's own O has changed site. That state's energy includes this, on which the methods can differ much. THF is tetrahydrofuran. The whole face can rebuild to a lower form. Its own record lists a doubt.", "r²SCAN+rVV10": -1.29, "HSE06-D3(BJ)": -1.19, "rev-vdW-DF2": -1.07, "RPBE": -0.07, "ωB97M-V": -1.31}, {"member": "fluorinated rutile SnO₂(110), with 9.3 F per nm²", "note": "One of its states wasn't found as a sound minimum, though it may have one."}, {"member": "fluorinated wurtzite ZnO(10-10), with 11.9 F per nm²", "note": "[Zn with 1 THF] + THF → [Zn with 2 THF]. With 1 THF, 1 of the surface's own O has changed site. That state's energy includes this, on which the methods can differ much. With 2 THF, 1 of the surface's own O has changed site. That state's energy includes this, on which the methods can differ much. With 2 THF, the Zn atom has moved 4.0 Å from its site, and is already partly removed. THF is tetrahydrofuran. The whole face can rebuild to a lower form.", "r²SCAN+rVV10": -1.23, "HSE06-D3(BJ)": -0.85, "rev-vdW-DF2": -0.68, "RPBE": 0.96, "ωB97M-V": -1.12}, {"member": "fluorinated α-Al₂O₃(0001), with 10.2 F per nm²", "note": "[Al with 1 THF] + THF → [Al with 2 THF]. It starts from a rebuilt surface, 0.97 eV below the prepared one in r²SCAN+rVV10, in which the Al atom has moved 5.5 Å and has 3 F and 3 O as neighbours. With 1 THF, 1 of the surface's own F has gone to a new site, and that state's energy includes this, on which the methods can differ much. With 2 THF, 2 of the surface's own F have gone to new sites, and that state's energy includes this, on which the methods can differ much. THF is tetrahydrofuran. By a learned potential, the surface with 2 THF on its Al atom is metastable by about 1.2 eV. Its own record lists a doubt.", "r²SCAN+rVV10": -0.51, "HSE06-D3(BJ)": -0.37, "rev-vdW-DF2": -0.33, "RPBE": 0.88, "ωB97M-V": -0.57}, {"member": "fluorinated α-Al₂O₃(0001), with 15.3 F per nm²", "note": "One of its states wasn't found as a sound minimum, though it may have one."}, {"member": "fluorinated β-Ga₂O₃(010), with 11.6 F per nm²", "note": "[Ga with 1 THF] + THF → [Ga with 2 THF]. With 2 THF, 2 of the surface's own F have gone to new sites, and that state's energy includes this, on which the methods can differ much. THF is tetrahydrofuran. By a learned potential, the surface with 2 THF on its Ga atom is metastable by about 1.3 eV. The whole face can rebuild to a lower form.", "r²SCAN+rVV10": -0.17, "HSE06-D3(BJ)": -0.2, "rev-vdW-DF2": -0.14, "RPBE": 0.4, "ωB97M-V": -0.11}, {"member": "α-AlF₃(01-12) at its fivefold site", "note": "One of its states wasn't found as a sound minimum, though it may have one."}, {"member": "α-AlF₃(01-12) at its sixfold site", "note": "[Al with 1 THF] + THF → [Al with 2 THF]. With 1 THF, 1 of the surface's own F has gone to a new site, and that state's energy includes this, on which the methods can differ much. With 2 THF, the Al atom has moved 2.9 Å from its site, and is already partly removed. THF is tetrahydrofuran. By a learned potential, the surface with 2 THF on its Al atom is metastable by about 2.1 eV.", "r²SCAN+rVV10": -0.17, "HSE06-D3(BJ)": -0.14, "rev-vdW-DF2": -0.24, "RPBE": 0.17, "ωB97M-V": -0.22}, {"member": "α-AlF₃(01-12) with one added AlF₃ unit", "note": "[Al with 1 THF] + THF → [Al with 2 THF]. With 1 THF, 1 of the surface's own F has gone to a new site, and that state's energy includes this, on which the methods can differ much. THF is tetrahydrofuran. By a learned potential, the surface with 2 THF on its Al atom is metastable by about 1.2 eV.", "r²SCAN+rVV10": -1.63, "HSE06-D3(BJ)": -1.59, "rev-vdW-DF2": -1.5, "RPBE": -0.82, "ωB97M-V": -1.63}, {"member": "β-ZrF₄(100)", "note": "[Zr with 1 THF] + THF → [Zr with 2 THF]. THF is tetrahydrofuran.", "r²SCAN+rVV10": -1.04, "HSE06-D3(BJ)": -0.81, "rev-vdW-DF2": -0.79, "RPBE": 0.41, "ωB97M-V": -1.07}, {"member": "β-ZrF₄(100) with one added ZrF₄ unit", "note": "[Zr with 1 THF] + THF → [Zr with 2 THF]. It starts from a rebuilt surface, 0.06 eV below the prepared one in r²SCAN+rVV10, in which the Zr atom has 6 F as neighbours. HSE06-D3(BJ), rev-vdW-DF2 and above all RPBE put the prepared surface below the rebuilt one, which shifts their values wherever only one side is rebuilt. With 2 THF, 1 of the surface's own F has gone to a new site, and that state's energy includes this, on which the methods can differ much. THF is tetrahydrofuran.", "r²SCAN+rVV10": -1.48, "HSE06-D3(BJ)": -1.29, "rev-vdW-DF2": -1.15, "RPBE": 0.19, "ωB97M-V": -1.51}], "agreement": {"margin": 0.03, "all methods but RPBE": {"on_each_member's_sign": {"agree": 12, "disagree": 1}, "on_each_pair's_order": {"agree": 70, "disagree": 3, "too_close_to_tell": 5}}, "all methods": {"on_each_member's_sign": {"agree": 3, "disagree": 9, "too_close_to_tell": 1}, "on_each_pair's_order": {"agree": 54, "disagree": 17, "too_close_to_tell": 7}}, "HSE06-D3(BJ) against r²SCAN+rVV10": {"on_each_member's_sign": {"agree": 12, "disagree": 1}, "on_each_pair's_order": {"agree": 72, "disagree": 0, "too_close_to_tell": 6}, "mean_difference": 0.164, "mean_absolute_difference_as_percent_of_the_mean_size": 20.5, "mean_absolute_difference_in_changes_between_members_as_percent_of_their_mean_size": 21.1}, "rev-vdW-DF2 against r²SCAN+rVV10": {"on_each_member's_sign": {"agree": 12, "disagree": 1}, "on_each_pair's_order": {"agree": 72, "disagree": 2, "too_close_to_tell": 4}, "mean_difference": 0.205, "mean_absolute_difference_as_percent_of_the_mean_size": 26.2, "mean_absolute_difference_in_changes_between_members_as_percent_of_their_mean_size": 25.0}, "ωB97M-V against r²SCAN+rVV10": {"on_each_member's_sign": {"agree": 13, "disagree": 0}, "on_each_pair's_order": {"agree": 73, "disagree": 0, "too_close_to_tell": 5}, "mean_difference": -0.0115, "mean_absolute_difference_as_percent_of_the_mean_size": 5.3, "mean_absolute_difference_in_changes_between_members_as_percent_of_their_mean_size": 7.6}, "RPBE against r²SCAN+rVV10": {"on_each_member's_sign": {"agree": 3, "disagree": 9, "too_close_to_tell": 1}, "on_each_pair's_order": {"agree": 55, "disagree": 16, "too_close_to_tell": 7}, "mean_difference": 1.26, "mean_absolute_difference_as_percent_of_the_mean_size": 153.7, "mean_absolute_difference_in_changes_between_members_as_percent_of_their_mean_size": 86.7}}}, {"quantity": "the energy for the atom to leave with its ligands, in eV", "methods_and_checks": ["A model of a step in thermal atomic layer etching. Materials and reagents are varied systematically, so this pair needn't be a known or workable etch. Each value is the energy of its equation's right side less the left, so a large positive one is a very unfavourable step. What isn't in square brackets is a gas. Each gas is the one written molecule, though some would condense or form dimers, as those of Al and Ga do strongly. Plane-wave PAW DFT, with no zero-point terms. Learned potentials proposed the structures, r²SCAN+rVV10 converged them, and any other method is a single point on those. RPBE has no dispersion term, so can put a state that dispersion binds, as it does a large adsorbed molecule, far too high. This sort of step hasn't been checked against measurements on surfaces. With two or more ligands on the atom, one search alone can miss a far lower form. "], "members": [{"member": "GaF₃(01-12) at its fivefold site", "note": "One of its states wasn't found as a sound minimum, though it may have one."}, {"member": "HfF₄(100)", "note": "[Hf with 2 THF] → [vacancy] + HfF₄(THF)₂.", "r²SCAN+rVV10": 4.42, "HSE06-D3(BJ)": 3.87, "rev-vdW-DF2": 3.25, "RPBE": -0.07, "ωB97M-V": 4.53}, {"member": "InF₃(01-12)", "note": "One of its states wasn't found as a sound minimum, though it may have one."}, {"member": "LaF₃(0001)", "note": "One of its states wasn't found as a sound minimum, though it may have one."}, {"member": "LiF(100)", "note": "One of its states wasn't found as a sound minimum, though it may have one."}, {"member": "MgF₂(110)", "note": "[Mg with 2 THF] → [vacancy] + MgF₂(THF)₂. In r²SCAN+rVV10 the last THF's uptake costs energy. Only forms that hold it on this Mg atom were counted, so that state may be a forced one, whose energy includes the cost of opening the site, or a lower form was missed. The bonds that tie the atom to the surface fall from 5 to 4. By DFT, the surface with 2 THF on its Mg atom is metastable by about 1.5 eV. In r²SCAN+rVV10 the vacancy can heal by 1.0 eV.", "r²SCAN+rVV10": 4.95, "HSE06-D3(BJ)": 4.71, "rev-vdW-DF2": 4.26, "RPBE": 2.27, "ωB97M-V": 4.84}, {"member": "ScF₃(100) at its fivefold site", "note": "[Sc with 2 THF] → [vacancy] + ScF₃(THF)₂. With 2 THF, 1 of the surface's own F has gone to a new site, and that state's energy includes this, on which the methods can differ much. By a learned potential, the surface with 2 THF on its Sc atom is metastable by about 1.8 eV. In r²SCAN+rVV10 the vacancy can heal by 0.5 eV. Its own record lists a doubt.", "r²SCAN+rVV10": 4.46, "HSE06-D3(BJ)": 4.72, "rev-vdW-DF2": 3.95, "RPBE": 2.23, "ωB97M-V": 4.52}, {"member": "SnF₄(001)", "note": "[Sn with 2 THF] → [vacancy] + SnF₄(THF)₂. By a learned potential, the surface with 2 THF on its Sn atom is metastable by about 0.6 eV.", "r²SCAN+rVV10": 4.2, "HSE06-D3(BJ)": 3.52, "rev-vdW-DF2": 3.15, "RPBE": 0.37, "ωB97M-V": 4.07}, {"member": "ZnF₂(110)", "note": "One of its states wasn't found as a sound minimum, though it may have one."}, {"member": "fluorinated bixbyite In₂O₃(111), with 3.4 F per nm²", "note": "One of its states wasn't found as a sound minimum, though it may have one."}, {"member": "fluorinated monoclinic HfO₂(-111), with 18.3 F per nm²", "note": "[Hf with 2 THF] → [vacancy] + HfF₄(THF)₂. It starts from a rebuilt surface, 1.19 eV below the prepared one in r²SCAN+rVV10, in which the Hf atom has already come out onto the surface, 6.3 Å from its site, and has 6 F as neighbours. An O and an F have also traded sites 8 Å from that atom, which gives 0.2 eV of that gain. With 2 THF, 1 of the surface's own O has changed site. That state's energy includes this, on which the methods can differ much. The whole face can rebuild to a lower form. Its own record lists a doubt.", "r²SCAN+rVV10": 3.96, "HSE06-D3(BJ)": 3.75, "rev-vdW-DF2": 3.06, "RPBE": 0.27, "ωB97M-V": 4.1}, {"member": "fluorinated monoclinic ZrO₂(-111), with 18.0 F per nm²", "note": "[Zr with 2 THF] → [vacancy] + ZrF₄(THF)₂. It starts from a rebuilt surface, 0.85 eV below the prepared one in r²SCAN+rVV10, in which the Zr atom has already come out onto the surface, 6.4 Å from its site, and has 6 F as neighbours. An O and an F have also traded sites 8 Å from that atom, which gives 0.2 eV of that gain. With 2 THF, 1 of the surface's own O has changed site. That state's energy includes this, on which the methods can differ much. The whole face can rebuild to a lower form. Its own record lists a doubt.", "r²SCAN+rVV10": 3.82, "HSE06-D3(BJ)": 3.73, "rev-vdW-DF2": 3.03, "RPBE": 0.24, "ωB97M-V": 3.99}, {"member": "fluorinated rutile SnO₂(110), with 9.3 F per nm²", "note": "One of its states wasn't found as a sound minimum, though it may have one."}, {"member": "fluorinated wurtzite ZnO(10-10), with 11.9 F per nm²", "note": "[Zn with 2 THF] → [vacancy] + ZnF₂(THF)₂. With 2 THF, 1 of the surface's own O has changed site. That state's energy includes this, on which the methods can differ much. With 2 THF, the Zn atom has moved 4.0 Å from its site, and is already partly removed. Around the vacancy, 1 of the surface's own O has changed site. That state's energy includes this, on which the methods can differ much. The whole face can rebuild to a lower form.", "r²SCAN+rVV10": 3.69, "HSE06-D3(BJ)": 3.35, "rev-vdW-DF2": 2.83, "RPBE": 0.62, "ωB97M-V": 3.65}, {"member": "fluorinated α-Al₂O₃(0001), with 10.2 F per nm²", "note": "[Al with 2 THF] → [vacancy] + AlF₃(THF)₂. It starts from a rebuilt surface, 0.97 eV below the prepared one in r²SCAN+rVV10, in which the Al atom has moved 5.5 Å and has 3 F and 3 O as neighbours. With 2 THF, 2 of the surface's own F have gone to new sites, and that state's energy includes this, on which the methods can differ much. By a learned potential, the surface with 2 THF on its Al atom is metastable by about 1.2 eV. Its own record lists a doubt.", "r²SCAN+rVV10": 4.46, "HSE06-D3(BJ)": 4.37, "rev-vdW-DF2": 3.88, "RPBE": 1.71, "ωB97M-V": 4.45}, {"member": "fluorinated α-Al₂O₃(0001), with 15.3 F per nm²", "note": "One of its states wasn't found as a sound minimum, though it may have one."}, {"member": "fluorinated β-Ga₂O₃(010), with 11.6 F per nm²", "note": "[Ga with 2 THF] → [vacancy] + GaF₃(THF)₂. With 2 THF, 2 of the surface's own F have gone to new sites, and that state's energy includes this, on which the methods can differ much. By a learned potential, the surface with 2 THF on its Ga atom is metastable by about 1.3 eV. In r²SCAN+rVV10 the vacancy can heal by 1.2 eV. The whole face can rebuild to a lower form.", "r²SCAN+rVV10": 4.62, "HSE06-D3(BJ)": 4.21, "rev-vdW-DF2": 3.72, "RPBE": 1.35, "ωB97M-V": 4.59}, {"member": "α-AlF₃(01-12) at its fivefold site", "note": "One of its states wasn't found as a sound minimum, though it may have one."}, {"member": "α-AlF₃(01-12) at its sixfold site", "note": "[Al with 2 THF] → [vacancy] + AlF₃(THF)₂. With 2 THF, the Al atom has moved 2.9 Å from its site, and is already partly removed. By a learned potential, the surface with 2 THF on its Al atom is metastable by about 2.1 eV. In r²SCAN+rVV10 the vacancy can heal by 0.8 eV.", "r²SCAN+rVV10": 5.16, "HSE06-D3(BJ)": 4.74, "rev-vdW-DF2": 4.39, "RPBE": 2.32, "ωB97M-V": 5.05}, {"member": "α-AlF₃(01-12) with one added AlF₃ unit", "note": "[Al with 2 THF] → [vacancy] + AlF₃(THF)₂. By a learned potential, the surface with 2 THF on its Al atom is metastable by about 1.2 eV.", "r²SCAN+rVV10": 3.67, "HSE06-D3(BJ)": 3.4, "rev-vdW-DF2": 3.15, "RPBE": 1.5, "ωB97M-V": 3.59}, {"member": "β-ZrF₄(100)", "note": "[Zr with 2 THF] → [vacancy] + ZrF₄(THF)₂.", "r²SCAN+rVV10": 4.18, "HSE06-D3(BJ)": 3.7, "rev-vdW-DF2": 3.08, "RPBE": -0.25, "ωB97M-V": 4.27}, {"member": "β-ZrF₄(100) with one added ZrF₄ unit", "note": "[Zr with 2 THF] → [vacancy] + ZrF₄(THF)₂. It starts from a rebuilt surface, 0.06 eV below the prepared one in r²SCAN+rVV10, in which the Zr atom has 6 F as neighbours. HSE06-D3(BJ), rev-vdW-DF2 and above all RPBE put the prepared surface below the rebuilt one, which shifts their values wherever only one side is rebuilt. With 2 THF, 1 of the surface's own F has gone to a new site, and that state's energy includes this, on which the methods can differ much.", "r²SCAN+rVV10": 3.1, "HSE06-D3(BJ)": 2.68, "rev-vdW-DF2": 2.18, "RPBE": -0.58, "ωB97M-V": 3.13}], "agreement": {"margin": 0.03, "all methods but RPBE": {"on_each_member's_sign": {"agree": 13, "disagree": 0}, "on_each_pair's_order": {"agree": 59, "disagree": 11, "too_close_to_tell": 8}}, "all methods": {"on_each_member's_sign": {"agree": 10, "disagree": 3}, "on_each_pair's_order": {"agree": 49, "disagree": 23, "too_close_to_tell": 6}}, "HSE06-D3(BJ) against r²SCAN+rVV10": {"on_each_member's_sign": {"agree": 13, "disagree": 0}, "on_each_pair's_order": {"agree": 65, "disagree": 5, "too_close_to_tell": 8}, "mean_difference": -0.303, "mean_absolute_difference_as_percent_of_the_mean_size": 8.2, "mean_absolute_difference_in_changes_between_members_as_percent_of_their_mean_size": 41.5}, "rev-vdW-DF2 against r²SCAN+rVV10": {"on_each_member's_sign": {"agree": 13, "disagree": 0}, "on_each_pair's_order": {"agree": 67, "disagree": 5, "too_close_to_tell": 6}, "mean_difference": -0.828, "mean_absolute_difference_as_percent_of_the_mean_size": 19.7, "mean_absolute_difference_in_changes_between_members_as_percent_of_their_mean_size": 38.2}, "ωB97M-V against r²SCAN+rVV10": {"on_each_member's_sign": {"agree": 13, "disagree": 0}, "on_each_pair's_order": {"agree": 72, "disagree": 1, "too_close_to_tell": 5}, "mean_difference": 0.00692, "mean_absolute_difference_as_percent_of_the_mean_size": 2.0, "mean_absolute_difference_in_changes_between_members_as_percent_of_their_mean_size": 18.3}, "RPBE against r²SCAN+rVV10": {"on_each_member's_sign": {"agree": 10, "disagree": 3}, "on_each_pair's_order": {"agree": 56, "disagree": 18, "too_close_to_tell": 4}, "mean_difference": -3.29, "mean_absolute_difference_as_percent_of_the_mean_size": 78.1, "mean_absolute_difference_in_changes_between_members_as_percent_of_their_mean_size": 134.7}}}, {"quantity": "the energy of the whole removal from this site, in eV", "methods_and_checks": ["A model of a step in thermal atomic layer etching. Materials and reagents are varied systematically, so this pair needn't be a known or workable etch. Each value is the energy of its equation's right side less the left, so a large positive one is a very unfavourable step. What isn't in square brackets is a gas. Each gas is the one written molecule, though some would condense or form dimers, as those of Al and Ga do strongly. Plane-wave PAW DFT, with no zero-point terms. Learned potentials proposed the structures, r²SCAN+rVV10 converged them, and any other method is a single point on those. RPBE has no dispersion term, so can put a state that dispersion binds, as it does a large adsorbed molecule, far too high. This sort of step hasn't been checked against measurements on surfaces. With two or more ligands on the atom, one search alone can miss a far lower form. "], "members": [{"member": "GaF₃(01-12) at its fivefold site", "note": "[surface] + 2 THF → [vacancy] + GaF₃(THF)₂. In r²SCAN+rVV10 the vacancy can heal by 1.1 eV.", "r²SCAN+rVV10": 2.36, "HSE06-D3(BJ)": 2.17, "rev-vdW-DF2": 1.74, "RPBE": 1.17, "ωB97M-V": 2.26}, {"member": "HfF₄(100)", "note": "[surface] + 2 THF → [vacancy] + HfF₄(THF)₂.", "r²SCAN+rVV10": 1.57, "HSE06-D3(BJ)": 1.43, "rev-vdW-DF2": 0.96, "RPBE": -0.02, "ωB97M-V": 1.61}, {"member": "InF₃(01-12)", "note": "[surface] + 2 THF → [vacancy] + InF₃(THF)₂.", "r²SCAN+rVV10": 2.39, "HSE06-D3(BJ)": 2.25, "rev-vdW-DF2": 1.77, "RPBE": 1.26, "ωB97M-V": 2.3}, {"member": "LaF₃(0001)", "note": "[surface] + 2 THF → [vacancy] + LaF₃(THF)₂.", "r²SCAN+rVV10": 4.4, "HSE06-D3(BJ)": 4.02, "rev-vdW-DF2": 3.56, "RPBE": 1.91, "ωB97M-V": 4.53}, {"member": "LiF(100)", "note": "[surface] + 2 THF → [vacancy] + LiF(THF)₂.", "r²SCAN+rVV10": 2.51, "HSE06-D3(BJ)": 2.6, "rev-vdW-DF2": 2.26, "RPBE": 2.15, "ωB97M-V": 2.43}, {"member": "MgF₂(110)", "note": "[surface] + 2 THF → [vacancy] + MgF₂(THF)₂. In r²SCAN+rVV10 the vacancy can heal by 1.0 eV.", "r²SCAN+rVV10": 3.74, "HSE06-D3(BJ)": 3.62, "rev-vdW-DF2": 3.23, "RPBE": 2.72, "ωB97M-V": 3.58}, {"member": "ScF₃(100) at its fivefold site", "note": "[surface] + 2 THF → [vacancy] + ScF₃(THF)₂. In r²SCAN+rVV10 the vacancy can heal by 0.5 eV. Its own record lists a doubt.", "r²SCAN+rVV10": 2.49, "HSE06-D3(BJ)": 3.18, "rev-vdW-DF2": 2.5, "RPBE": 3.09, "ωB97M-V": 2.57}, {"member": "SnF₄(001)", "note": "[surface] + 2 THF → [vacancy] + SnF₄(THF)₂.", "r²SCAN+rVV10": 2.3, "HSE06-D3(BJ)": 2.19, "rev-vdW-DF2": 1.44, "RPBE": 0.7, "ωB97M-V": 2.15}, {"member": "ZnF₂(110)", "note": "[surface] + 2 THF → [vacancy] + ZnF₂(THF)₂. In r²SCAN+rVV10 the vacancy can heal by 0.7 eV.", "r²SCAN+rVV10": 2.28, "HSE06-D3(BJ)": 2.08, "rev-vdW-DF2": 1.71, "RPBE": 1.16, "ωB97M-V": 2.19}, {"member": "fluorinated bixbyite In₂O₃(111), with 3.4 F per nm²", "note": "[surface] + 2 THF → [vacancy] + InF₃(THF)₂.", "r²SCAN+rVV10": 4.19, "HSE06-D3(BJ)": 4.01, "rev-vdW-DF2": 3.47, "RPBE": 2.65, "ωB97M-V": 4.3}, {"member": "fluorinated monoclinic HfO₂(-111), with 18.3 F per nm²", "note": "[surface] + 2 THF → [vacancy] + HfF₄(THF)₂. It starts from a rebuilt surface, 1.19 eV below the prepared one in r²SCAN+rVV10, in which the Hf atom has already come out onto the surface, 6.3 Å from its site, and has 6 F as neighbours. An O and an F have also traded sites 8 Å from that atom, which gives 0.2 eV of that gain. The whole face can rebuild to a lower form. Its own record lists a doubt.", "r²SCAN+rVV10": 0.7, "HSE06-D3(BJ)": 0.79, "rev-vdW-DF2": 0.46, "RPBE": 0.2, "ωB97M-V": 0.79}, {"member": "fluorinated monoclinic ZrO₂(-111), with 18.0 F per nm²", "note": "[surface] + 2 THF → [vacancy] + ZrF₄(THF)₂. It starts from a rebuilt surface, 0.85 eV below the prepared one in r²SCAN+rVV10, in which the Zr atom has already come out onto the surface, 6.4 Å from its site, and has 6 F as neighbours. An O and an F have also traded sites 8 Å from that atom, which gives 0.2 eV of that gain. The whole face can rebuild to a lower form. Its own record lists a doubt.", "r²SCAN+rVV10": 0.69, "HSE06-D3(BJ)": 0.75, "rev-vdW-DF2": 0.44, "RPBE": 0.13, "ωB97M-V": 0.73}, {"member": "fluorinated rutile SnO₂(110), with 9.3 F per nm²", "note": "[surface] + 2 THF → [vacancy] + SnF₄(THF)₂. Its own record lists a doubt.", "r²SCAN+rVV10": 3.69, "HSE06-D3(BJ)": 3.88, "rev-vdW-DF2": 2.85, "RPBE": 1.9, "ωB97M-V": 3.84}, {"member": "fluorinated wurtzite ZnO(10-10), with 11.9 F per nm²", "note": "[surface] + 2 THF → [vacancy] + ZnF₂(THF)₂. Around the vacancy, 1 of the surface's own O has changed site. That state's energy includes this, on which the methods can differ much. The whole face can rebuild to a lower form.", "r²SCAN+rVV10": 1.01, "HSE06-D3(BJ)": 1.09, "rev-vdW-DF2": 0.83, "RPBE": 0.74, "ωB97M-V": 1.02}, {"member": "fluorinated α-Al₂O₃(0001), with 10.2 F per nm²", "note": "[surface] + 2 THF → [vacancy] + AlF₃(THF)₂. It starts from a rebuilt surface, 0.97 eV below the prepared one in r²SCAN+rVV10, in which the Al atom has moved 5.5 Å and has 3 F and 3 O as neighbours. Its own record lists a doubt.", "r²SCAN+rVV10": 1.82, "HSE06-D3(BJ)": 1.93, "rev-vdW-DF2": 1.63, "RPBE": 1.45, "ωB97M-V": 1.76}, {"member": "fluorinated α-Al₂O₃(0001), with 15.3 F per nm²", "note": "[surface] + 2 THF → [vacancy] + AlF₃(THF)₂. Its own record lists a doubt.", "r²SCAN+rVV10": 2.22, "HSE06-D3(BJ)": 2.25, "rev-vdW-DF2": 1.75, "RPBE": 1.04, "ωB97M-V": 2.13}, {"member": "fluorinated β-Ga₂O₃(010), with 11.6 F per nm²", "note": "[surface] + 2 THF → [vacancy] + GaF₃(THF)₂. In r²SCAN+rVV10 the vacancy can heal by 1.2 eV. The whole face can rebuild to a lower form.", "r²SCAN+rVV10": 2.57, "HSE06-D3(BJ)": 2.29, "rev-vdW-DF2": 1.99, "RPBE": 1.1, "ωB97M-V": 2.61}, {"member": "α-AlF₃(01-12) at its fivefold site", "note": "[surface] + 2 THF → [vacancy] + AlF₃(THF)₂. In r²SCAN+rVV10 the vacancy can heal by 0.7 eV.", "r²SCAN+rVV10": 3.06, "HSE06-D3(BJ)": 2.88, "rev-vdW-DF2": 2.5, "RPBE": 1.83, "ωB97M-V": 2.92}, {"member": "α-AlF₃(01-12) at its sixfold site", "note": "[surface] + 2 THF → [vacancy] + AlF₃(THF)₂. In r²SCAN+rVV10 the vacancy can heal by 0.8 eV.", "r²SCAN+rVV10": 3.13, "HSE06-D3(BJ)": 2.95, "rev-vdW-DF2": 2.55, "RPBE": 1.91, "ωB97M-V": 2.98}, {"member": "α-AlF₃(01-12) with one added AlF₃ unit", "note": "[surface] + 2 THF → [vacancy] + AlF₃(THF)₂.", "r²SCAN+rVV10": 0.88, "HSE06-D3(BJ)": 0.84, "rev-vdW-DF2": 0.59, "RPBE": 0.41, "ωB97M-V": 0.78}, {"member": "β-ZrF₄(100)", "note": "[surface] + 2 THF → [vacancy] + ZrF₄(THF)₂.", "r²SCAN+rVV10": 1.48, "HSE06-D3(BJ)": 1.39, "rev-vdW-DF2": 0.91, "RPBE": -0.11, "ωB97M-V": 1.52}, {"member": "β-ZrF₄(100) with one added ZrF₄ unit", "note": "[surface] + 2 THF → [vacancy] + ZrF₄(THF)₂. It starts from a rebuilt surface, 0.06 eV below the prepared one in r²SCAN+rVV10, in which the Zr atom has 6 F as neighbours. HSE06-D3(BJ), rev-vdW-DF2 and above all RPBE put the prepared surface below the rebuilt one, which shifts their values wherever only one side is rebuilt.", "r²SCAN+rVV10": 0.13, "HSE06-D3(BJ)": -0.17, "rev-vdW-DF2": -0.44, "RPBE": -1.63, "ωB97M-V": 0.15}], "agreement": {"margin": 0.03, "all methods but RPBE": {"on_each_member's_sign": {"agree": 21, "disagree": 1}, "on_each_pair's_order": {"agree": 213, "disagree": 10, "too_close_to_tell": 8}}, "all methods": {"on_each_member's_sign": {"agree": 19, "disagree": 2, "too_close_to_tell": 1}, "on_each_pair's_order": {"agree": 183, "disagree": 38, "too_close_to_tell": 10}}, "HSE06-D3(BJ) against r²SCAN+rVV10": {"on_each_member's_sign": {"agree": 21, "disagree": 1}, "on_each_pair's_order": {"agree": 216, "disagree": 8, "too_close_to_tell": 7}, "mean_difference": -0.0541, "mean_absolute_difference_as_percent_of_the_mean_size": 7.8, "mean_absolute_difference_in_changes_between_members_as_percent_of_their_mean_size": 17.2}, "rev-vdW-DF2 against r²SCAN+rVV10": {"on_each_member's_sign": {"agree": 21, "disagree": 1}, "on_each_pair's_order": {"agree": 218, "disagree": 5, "too_close_to_tell": 8}, "mean_difference": -0.496, "mean_absolute_difference_as_percent_of_the_mean_size": 22.0, "mean_absolute_difference_in_changes_between_members_as_percent_of_their_mean_size": 20.0}, "ωB97M-V against r²SCAN+rVV10": {"on_each_member's_sign": {"agree": 22, "disagree": 0}, "on_each_pair's_order": {"agree": 224, "disagree": 1, "too_close_to_tell": 6}, "mean_difference": -0.0209, "mean_absolute_difference_as_percent_of_the_mean_size": 4.0, "mean_absolute_difference_in_changes_between_members_as_percent_of_their_mean_size": 8.6}, "RPBE against r²SCAN+rVV10": {"on_each_member's_sign": {"agree": 19, "disagree": 2, "too_close_to_tell": 1}, "on_each_pair's_order": {"agree": 189, "disagree": 34, "too_close_to_tell": 8}, "mean_difference": -1.08, "mean_absolute_difference_as_percent_of_the_mean_size": 50.5, "mean_absolute_difference_in_changes_between_members_as_percent_of_their_mean_size": 56.5}}}, {"quantity": "the energy of the whole removal from the bulk crystal, in eV", "methods_and_checks": ["A model of a step in thermal atomic layer etching. Materials and reagents are varied systematically, so this pair needn't be a known or workable etch. Each value is the energy of its equation's right side less the left, so a large positive one is a very unfavourable step. What isn't in square brackets is a gas. Each gas is the one written molecule, though some would condense or form dimers, as those of Al and Ga do strongly. Plane-wave PAW DFT, with no zero-point terms. Learned potentials proposed the structures, r²SCAN+rVV10 converged them, and any other method is a single point on those. RPBE has no dispersion term, so can put a state that dispersion binds, as it does a large adsorbed molecule, far too high. This sort of step hasn't been checked against measurements on surfaces. With two or more ligands on the atom, one search alone can miss a far lower form. "], "members": [{"member": "GaF₃(01-12) at its fivefold site", "note": "[Ga's share of the crystal] + 2 THF → GaF₃(THF)₂. It doesn't depend on the face.", "r²SCAN+rVV10": 0.53, "HSE06-D3(BJ)": 0.46, "rev-vdW-DF2": 0.23, "RPBE": 0.03, "ωB97M-V": 0.46}, {"member": "HfF₄(100)", "note": "[Hf's share of the crystal] + 2 THF → HfF₄(THF)₂. It doesn't depend on the face.", "r²SCAN+rVV10": 0.65, "HSE06-D3(BJ)": 0.59, "rev-vdW-DF2": 0.25, "RPBE": -0.34, "ωB97M-V": 0.69}, {"member": "InF₃(01-12)", "note": "[In's share of the crystal] + 2 THF → InF₃(THF)₂. It doesn't depend on the face.", "r²SCAN+rVV10": 1.2, "HSE06-D3(BJ)": 1.17, "rev-vdW-DF2": 0.86, "RPBE": 0.71, "ωB97M-V": 1.13}, {"member": "LaF₃(0001)", "note": "[La's share of the crystal] + 2 THF → LaF₃(THF)₂. It doesn't depend on the face.", "r²SCAN+rVV10": 2.67, "HSE06-D3(BJ)": 2.55, "rev-vdW-DF2": 2.17, "RPBE": 1.25, "ωB97M-V": 2.76}, {"member": "LiF(100)", "note": "[Li's share of the crystal] + 2 THF → LiF(THF)₂. It doesn't depend on the face.", "r²SCAN+rVV10": 1.35, "HSE06-D3(BJ)": 1.49, "rev-vdW-DF2": 1.2, "RPBE": 1.23, "ωB97M-V": 1.29}, {"member": "MgF₂(110)", "note": "[Mg's share of the crystal] + 2 THF → MgF₂(THF)₂. It doesn't depend on the face.", "r²SCAN+rVV10": 1.91, "HSE06-D3(BJ)": 1.9, "rev-vdW-DF2": 1.63, "RPBE": 1.39, "ωB97M-V": 1.81}, {"member": "ScF₃(100) at its fivefold site", "note": "[Sc's share of the crystal] + 2 THF → ScF₃(THF)₂. It doesn't depend on the face. Its own record lists a doubt.", "r²SCAN+rVV10": 1.21, "HSE06-D3(BJ)": 1.35, "rev-vdW-DF2": 0.99, "RPBE": 1.0, "ωB97M-V": 1.26}, {"member": "SnF₄(001)", "note": "[Sn's share of the crystal] + 2 THF → SnF₄(THF)₂. It doesn't depend on the face.", "r²SCAN+rVV10": -0.14, "HSE06-D3(BJ)": -0.11, "rev-vdW-DF2": -0.37, "RPBE": -0.48, "ωB97M-V": -0.18}, {"member": "ZnF₂(110)", "note": "[Zn's share of the crystal] + 2 THF → ZnF₂(THF)₂. It doesn't depend on the face.", "r²SCAN+rVV10": 1.1, "HSE06-D3(BJ)": 1.07, "rev-vdW-DF2": 0.78, "RPBE": 0.61, "ωB97M-V": 1.06}, {"member": "α-AlF₃(01-12) at its fivefold site", "note": "[Al's share of the crystal] + 2 THF → AlF₃(THF)₂. It doesn't depend on the face.", "r²SCAN+rVV10": 0.8, "HSE06-D3(BJ)": 0.78, "rev-vdW-DF2": 0.57, "RPBE": 0.4, "ωB97M-V": 0.72}, {"member": "α-AlF₃(01-12) at its sixfold site", "note": "[Al's share of the crystal] + 2 THF → AlF₃(THF)₂. It doesn't depend on the face.", "r²SCAN+rVV10": 0.8, "HSE06-D3(BJ)": 0.78, "rev-vdW-DF2": 0.57, "RPBE": 0.4, "ωB97M-V": 0.72}, {"member": "α-AlF₃(01-12) with one added AlF₃ unit", "note": "[Al's share of the crystal] + 2 THF → AlF₃(THF)₂. It doesn't depend on the face.", "r²SCAN+rVV10": 0.8, "HSE06-D3(BJ)": 0.78, "rev-vdW-DF2": 0.57, "RPBE": 0.4, "ωB97M-V": 0.72}, {"member": "β-ZrF₄(100)", "note": "[Zr's share of the crystal] + 2 THF → ZrF₄(THF)₂. It doesn't depend on the face.", "r²SCAN+rVV10": 0.62, "HSE06-D3(BJ)": 0.58, "rev-vdW-DF2": 0.24, "RPBE": -0.38, "ωB97M-V": 0.65}, {"member": "β-ZrF₄(100) with one added ZrF₄ unit", "note": "[Zr's share of the crystal] + 2 THF → ZrF₄(THF)₂. It doesn't depend on the face.", "r²SCAN+rVV10": 0.62, "HSE06-D3(BJ)": 0.58, "rev-vdW-DF2": 0.24, "RPBE": -0.38, "ωB97M-V": 0.65}], "agreement": {"margin": 0.03, "all methods but RPBE": {"on_each_member's_sign": {"agree": 14, "disagree": 0}, "on_each_pair's_order": {"agree": 77, "disagree": 0, "too_close_to_tell": 14}}, "all methods": {"on_each_member's_sign": {"agree": 10, "disagree": 3, "too_close_to_tell": 1}, "on_each_pair's_order": {"agree": 75, "disagree": 4, "too_close_to_tell": 12}}, "HSE06-D3(BJ) against r²SCAN+rVV10": {"on_each_member's_sign": {"agree": 14, "disagree": 0}, "on_each_pair's_order": {"agree": 84, "disagree": 0, "too_close_to_tell": 7}, "mean_difference": -0.0107, "mean_absolute_difference_as_percent_of_the_mean_size": 5.3, "mean_absolute_difference_in_changes_between_members_as_percent_of_their_mean_size": 10.4}, "rev-vdW-DF2 against r²SCAN+rVV10": {"on_each_member's_sign": {"agree": 14, "disagree": 0}, "on_each_pair's_order": {"agree": 81, "disagree": 0, "too_close_to_tell": 10}, "mean_difference": -0.299, "mean_absolute_difference_as_percent_of_the_mean_size": 29.1, "mean_absolute_difference_in_changes_between_members_as_percent_of_their_mean_size": 14.8}, "ωB97M-V against r²SCAN+rVV10": {"on_each_member's_sign": {"agree": 14, "disagree": 0}, "on_each_pair's_order": {"agree": 80, "disagree": 0, "too_close_to_tell": 11}, "mean_difference": -0.0271, "mean_absolute_difference_as_percent_of_the_mean_size": 6.0, "mean_absolute_difference_in_changes_between_members_as_percent_of_their_mean_size": 9.6}, "RPBE against r²SCAN+rVV10": {"on_each_member's_sign": {"agree": 10, "disagree": 3, "too_close_to_tell": 1}, "on_each_pair's_order": {"agree": 79, "disagree": 4, "too_close_to_tell": 8}, "mean_difference": -0.591, "mean_absolute_difference_as_percent_of_the_mean_size": 57.5, "mean_absolute_difference_in_changes_between_members_as_percent_of_their_mean_size": 55.3}}}]}